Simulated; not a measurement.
{"series": "Clusters of 4 atoms on TiN(111), with a full layer of F in the places of the next N", "what_changes": "the metal", "about": "These values are gathered from the members' own records, and the series may have further members that aren't given here. A pair of members is compared in the methods that have both. The methods disagree on it if two put it in opposite orders, each by more than any stated margin, and it's otherwise too close to tell if one is within that margin. Signs are counted likewise. A percentage is null where the mean size is within the margin. Agreement between methods doesn't show that they're right.", "quantities": [{"quantity": "heaped less flat, for the whole cluster (positive if flat is lower), in eV", "methods_and_checks": ["Slab DFT in our DFT code, on the lowest flat and heaped clusters that a search with learned potentials and DFT found. Each semilocal method relaxed those, and any hybrid's or VASP's values are single points. A positive binding is a gain. One that breaks or much stretches a bond of the slab counts as reacted, and is used only where no other was found, or where most clusters react. A cluster is heaped if an atom sits on top of others, or stands over 1.2 Å above one and clearly further from the slab, so an upright one counts. Any other is called flat, and can be tilted, puckered or even three-dimensional. Either may be a saddle. This method missed our own marks against measurements. In r²SCAN+rVV10, dimers' binding on metals had a median error of 47% (0.09 eV; always guessing the measured median gives 34%), too strong in 6 of 14, with the right sign in 10 of 11 changes over 0.1 eV. Lone atoms' binding, nearly all on metals, had a median error of 26% (0.53 eV; always guessing the measured median gives 15%), too strong in 21 of 26, with the right sign in 48 of 62 changes over 0.1 eV. Whether the flat cluster of six is the lower gave the observed wetting in 50 of 59 pairs, and wrongly said 'wets' in 9 and 'does not wet' in 0, while guessing that metals alone are wetted gets 50. No nitride, silica or passivated face was among these. The search can miss a form's lowest cluster, and the slab, its mesh or a sheet's cell can be too small. A search of twice the effort from another seed, on 25 random pairs whose surface mostly stays intact, ended over 0.1 eV lower for 8 of 129 structures and as much higher for 1 (by at most 1.2 eV, or 11% of that one's binding against free atoms). It found 6 forms that the first hadn't, and missed 3. With a denser mesh (and a metal one layer thicker) or a wider sheet, the binding per atom of 12 clusters of four against free atoms moved by at most 0.09 eV (2%). Heaped less flat moved by at most 0.11 eV (10% of its mean size), but for one case whose new search missed the lowest heap, by 2.0 eV."], "members": [{"member": "Ag", "note": "Its flat form's atoms differ in height by 1.1 Å, so that form isn't a level layer. Its own record lists doubts.", "r²SCAN+rVV10": 0.0}, {"member": "Al", "note": "A reacted structure lies 3.6 eV lower in r²SCAN+rVV10. Its own record lists doubts.", "r²SCAN+rVV10": -0.06, "RPBE": -0.06, "PBEsol": -0.24}, {"member": "Au", "note": "Its own record lists doubts.", "r²SCAN+rVV10": -0.04, "RPBE": -0.09, "PBEsol": -0.08}, {"member": "Co", "note": "A reacted structure lies 2.3 eV lower in r²SCAN+rVV10. Its own record lists doubts.", "r²SCAN+rVV10": -0.16, "RPBE": -0.14}, {"member": "Fe", "note": "A reacted structure lies 2.2 eV lower in r²SCAN+rVV10. Its own record lists doubts.", "r²SCAN+rVV10": -0.35, "RPBE": -0.5}, {"member": "In", "note": "Its own record lists doubts.", "r²SCAN+rVV10": 0.51, "RPBE": 0.39, "PBEsol": 0.37}, {"member": "Mg", "note": "A reacted structure lies 0.4 eV lower in r²SCAN+rVV10. In RPBE a structure is from another search. Its own record lists doubts.", "r²SCAN+rVV10": -0.03, "PBEsol": 0.02}, {"member": "Mn", "note": "A reacted structure lies 0.6 eV lower in r²SCAN+rVV10. Its own record lists doubts.", "r²SCAN+rVV10": -0.54, "PBEsol": -0.67}, {"member": "Mo", "note": "Its flat form's atoms differ in height by 1.2 Å, so that form isn't a level layer. A reacted structure lies 4.5 eV lower in r²SCAN+rVV10. Its own record lists doubts.", "r²SCAN+rVV10": -0.2}, {"member": "Ni", "note": "Its flat form's atoms differ in height by 1.0 Å, so that form isn't a level layer. A reacted structure lies 2.0 eV lower in r²SCAN+rVV10. Its own record lists doubts.", "r²SCAN+rVV10": -0.75}, {"member": "Sb", "note": "Its own record lists doubts.", "r²SCAN+rVV10": -1.69, "RPBE": -1.71, "PBEsol": -1.99}, {"member": "Sn", "note": "Its own record lists doubts.", "r²SCAN+rVV10": 0.27, "RPBE": 0.02, "PBEsol": 0.04}, {"member": "Zn", "r²SCAN+rVV10": -0.6, "RPBE": -0.32, "PBEsol": -0.7}], "agreement": {"margin": 0.05, "RPBE against r²SCAN+rVV10": {"on_each_member's_sign": {"agree": 6, "disagree": 0, "too_close_to_tell": 2}, "on_each_pair's_order": {"agree": 25, "disagree": 1, "too_close_to_tell": 2}, "mean_difference": -0.0363, "mean_absolute_difference_as_percent_of_the_mean_size": 24.2, "mean_absolute_difference_in_changes_between_members_as_percent_of_their_mean_size": 23.8}, "PBEsol against r²SCAN+rVV10": {"on_each_member's_sign": {"agree": 5, "disagree": 0, "too_close_to_tell": 3}, "on_each_pair's_order": {"agree": 23, "disagree": 0, "too_close_to_tell": 5}, "mean_difference": -0.134, "mean_absolute_difference_as_percent_of_the_mean_size": 31.3, "mean_absolute_difference_in_changes_between_members_as_percent_of_their_mean_size": 17.1}}}, {"quantity": "binding per atom, against lone adatoms, in eV", "methods_and_checks": ["Slab DFT in our DFT code, on the lowest flat and heaped clusters that a search with learned potentials and DFT found. Each semilocal method relaxed those, and any hybrid's or VASP's values are single points. A positive binding is a gain. One that breaks or much stretches a bond of the slab counts as reacted, and is used only where no other was found, or where most clusters react. A cluster is heaped if an atom sits on top of others, or stands over 1.2 Å above one and clearly further from the slab, so an upright one counts. Any other is called flat, and can be tilted, puckered or even three-dimensional. Either may be a saddle. This method missed our own marks against measurements. In r²SCAN+rVV10, dimers' binding on metals had a median error of 47% (0.09 eV; always guessing the measured median gives 34%), too strong in 6 of 14, with the right sign in 10 of 11 changes over 0.1 eV. Lone atoms' binding, nearly all on metals, had a median error of 26% (0.53 eV; always guessing the measured median gives 15%), too strong in 21 of 26, with the right sign in 48 of 62 changes over 0.1 eV. Whether the flat cluster of six is the lower gave the observed wetting in 50 of 59 pairs, and wrongly said 'wets' in 9 and 'does not wet' in 0, while guessing that metals alone are wetted gets 50. No nitride, silica or passivated face was among these. The search can miss a form's lowest cluster, and the slab, its mesh or a sheet's cell can be too small. A search of twice the effort from another seed, on 25 random pairs whose surface mostly stays intact, ended over 0.1 eV lower for 8 of 129 structures and as much higher for 1 (by at most 1.2 eV, or 11% of that one's binding against free atoms). It found 6 forms that the first hadn't, and missed 3. With a denser mesh (and a metal one layer thicker) or a wider sheet, the binding per atom of 12 clusters of four against free atoms moved by at most 0.09 eV (2%). Heaped less flat moved by at most 0.11 eV (10% of its mean size), but for one case whose new search missed the lowest heap, by 2.0 eV."], "members": [{"member": "Ag", "note": "Its flat form's atoms differ in height by 1.1 Å, so that form isn't a level layer. Its own record lists doubts.", "r²SCAN+rVV10": 1.22, "RPBE": 0.98, "PBEsol": 1.34}, {"member": "Al", "note": "A reacted structure lies 3.6 eV lower in r²SCAN+rVV10. Its own record lists doubts.", "r²SCAN+rVV10": 0.68, "RPBE": 0.49, "PBEsol": 0.57}, {"member": "Au", "note": "Its own record lists doubts.", "r²SCAN+rVV10": 1.38, "RPBE": 1.29, "PBEsol": 1.5}, {"member": "Co", "note": "A reacted structure lies 2.3 eV lower in r²SCAN+rVV10. Its own record lists doubts.", "r²SCAN+rVV10": 1.08, "RPBE": 1.09}, {"member": "Cu", "note": "Its own record lists doubts.", "r²SCAN+rVV10": 1.67, "RPBE": 1.41, "PBEsol": 1.7}, {"member": "Fe", "note": "A reacted structure lies 2.2 eV lower in r²SCAN+rVV10. Its own record lists doubts.", "r²SCAN+rVV10": 1.41, "RPBE": 1.56}, {"member": "In", "note": "Its own record lists doubts.", "r²SCAN+rVV10": 0.56, "RPBE": 0.38, "PBEsol": 0.52}, {"member": "Mg", "note": "A reacted structure lies 0.4 eV lower in r²SCAN+rVV10. In RPBE a structure is from another search. Its own record lists doubts.", "r²SCAN+rVV10": 0.47, "RPBE": 0.32, "PBEsol": 0.53}, {"member": "Mn", "note": "A reacted structure lies 0.6 eV lower in r²SCAN+rVV10. Its own record lists doubts.", "r²SCAN+rVV10": 1.19, "PBEsol": 1.45}, {"member": "Mo", "note": "Its flat form's atoms differ in height by 1.2 Å, so that form isn't a level layer. A reacted structure lies 4.5 eV lower in r²SCAN+rVV10. Its own record lists doubts.", "r²SCAN+rVV10": 2.06, "RPBE": 2.39, "PBEsol": 3.23}, {"member": "Ni", "note": "Its flat form's atoms differ in height by 1.0 Å, so that form isn't a level layer. A reacted structure lies 2.0 eV lower in r²SCAN+rVV10. Its own record lists doubts.", "r²SCAN+rVV10": 1.05, "RPBE": 1.14}, {"member": "Pd", "note": "A reacted structure lies 0.7 eV lower in r²SCAN+rVV10. Its own record lists doubts.", "r²SCAN+rVV10": 1.0, "PBEsol": 1.02}, {"member": "Sb", "note": "Its own record lists doubts.", "r²SCAN+rVV10": 2.23, "RPBE": 2.13, "PBEsol": 2.62}, {"member": "Sn", "note": "Its own record lists doubts.", "r²SCAN+rVV10": 2.04, "RPBE": 1.99, "PBEsol": 2.24}, {"member": "W", "note": "A reacted structure lies 7.3 eV lower in r²SCAN+rVV10. Its own record lists doubts.", "r²SCAN+rVV10": 3.48, "RPBE": 3.59, "PBEsol": 4.45}, {"member": "Zn", "r²SCAN+rVV10": 0.34, "RPBE": 0.1, "PBEsol": 0.38}], "agreement": {"margin": 0.04, "RPBE against r²SCAN+rVV10": {"on_each_member's_sign": {"agree": 14, "disagree": 0}, "on_each_pair's_order": {"agree": 84, "disagree": 4, "too_close_to_tell": 3}, "mean_difference": -0.0579, "mean_absolute_difference_as_percent_of_the_mean_size": 11.1, "mean_absolute_difference_in_changes_between_members_as_percent_of_their_mean_size": 21.0}, "PBEsol against r²SCAN+rVV10": {"on_each_member's_sign": {"agree": 13, "disagree": 0}, "on_each_pair's_order": {"agree": 73, "disagree": 1, "too_close_to_tell": 4}, "mean_difference": 0.248, "mean_absolute_difference_as_percent_of_the_mean_size": 19.3, "mean_absolute_difference_in_changes_between_members_as_percent_of_their_mean_size": 38.9}}}, {"quantity": "energy per atom over the bulk metal, in eV", "methods_and_checks": ["Slab DFT in our DFT code, on the lowest flat and heaped clusters that a search with learned potentials and DFT found. Each semilocal method relaxed those, and any hybrid's or VASP's values are single points. A positive binding is a gain. One that breaks or much stretches a bond of the slab counts as reacted, and is used only where no other was found, or where most clusters react. A cluster is heaped if an atom sits on top of others, or stands over 1.2 Å above one and clearly further from the slab, so an upright one counts. Any other is called flat, and can be tilted, puckered or even three-dimensional. Either may be a saddle. This method missed our own marks against measurements. In r²SCAN+rVV10, dimers' binding on metals had a median error of 47% (0.09 eV; always guessing the measured median gives 34%), too strong in 6 of 14, with the right sign in 10 of 11 changes over 0.1 eV. Lone atoms' binding, nearly all on metals, had a median error of 26% (0.53 eV; always guessing the measured median gives 15%), too strong in 21 of 26, with the right sign in 48 of 62 changes over 0.1 eV. Whether the flat cluster of six is the lower gave the observed wetting in 50 of 59 pairs, and wrongly said 'wets' in 9 and 'does not wet' in 0, while guessing that metals alone are wetted gets 50. No nitride, silica or passivated face was among these. The search can miss a form's lowest cluster, and the slab, its mesh or a sheet's cell can be too small. A search of twice the effort from another seed, on 25 random pairs whose surface mostly stays intact, ended over 0.1 eV lower for 8 of 129 structures and as much higher for 1 (by at most 1.2 eV, or 11% of that one's binding against free atoms). It found 6 forms that the first hadn't, and missed 3. With a denser mesh (and a metal one layer thicker) or a wider sheet, the binding per atom of 12 clusters of four against free atoms moved by at most 0.09 eV (2%). Heaped less flat moved by at most 0.11 eV (10% of its mean size), but for one case whose new search missed the lowest heap, by 2.0 eV."], "members": [{"member": "Ag", "note": "Its flat form's atoms differ in height by 1.1 Å, so that form isn't a level layer. Its own record lists doubts.", "r²SCAN+rVV10": 1.74, "RPBE": 1.02, "PBEsol": 1.7}, {"member": "Al", "note": "A reacted structure lies 3.6 eV lower in r²SCAN+rVV10. Its own record lists doubts.", "r²SCAN+rVV10": 1.98, "RPBE": 1.67, "PBEsol": 1.99}, {"member": "Au", "note": "Its own record lists doubts.", "r²SCAN+rVV10": 1.92, "RPBE": 1.1, "PBEsol": 1.9}, {"member": "Co", "note": "A reacted structure lies 2.3 eV lower in r²SCAN+rVV10. Its own record lists doubts.", "r²SCAN+rVV10": 2.87, "RPBE": 2.51}, {"member": "Cu", "note": "Its own record lists doubts.", "r²SCAN+rVV10": 2.25, "RPBE": 1.62, "PBEsol": 2.21}, {"member": "Fe", "note": "A reacted structure lies 2.2 eV lower in r²SCAN+rVV10. Its own record lists doubts.", "r²SCAN+rVV10": 2.83, "RPBE": 2.39}, {"member": "Mg", "note": "A reacted structure lies 0.4 eV lower in r²SCAN+rVV10. In RPBE a structure is from another search. Its own record lists doubts.", "r²SCAN+rVV10": 1.15, "RPBE": 0.99, "PBEsol": 1.18}, {"member": "Mo", "note": "Its flat form's atoms differ in height by 1.2 Å, so that form isn't a level layer. A reacted structure lies 4.5 eV lower in r²SCAN+rVV10. Its own record lists doubts.", "r²SCAN+rVV10": 3.73, "RPBE": 3.25, "PBEsol": 3.83}, {"member": "Ni", "note": "Its flat form's atoms differ in height by 1.0 Å, so that form isn't a level layer. A reacted structure lies 2.0 eV lower in r²SCAN+rVV10. Its own record lists doubts.", "r²SCAN+rVV10": 2.57, "RPBE": 2.18}, {"member": "Pd", "note": "A reacted structure lies 0.7 eV lower in r²SCAN+rVV10. Its own record lists doubts.", "r²SCAN+rVV10": 2.33, "RPBE": 1.66, "PBEsol": 2.44}, {"member": "W", "note": "A reacted structure lies 7.3 eV lower in r²SCAN+rVV10. Its own record lists doubts.", "r²SCAN+rVV10": 4.65, "RPBE": 4.03, "PBEsol": 4.62}, {"member": "Zn", "r²SCAN+rVV10": 1.23, "RPBE": 0.62, "PBEsol": 1.18}], "agreement": {"margin": 0.04, "RPBE against r²SCAN+rVV10": {"on_each_member's_sign": {"agree": 12, "disagree": 0}, "on_each_pair's_order": {"agree": 60, "disagree": 2, "too_close_to_tell": 4}, "mean_difference": -0.517, "mean_absolute_difference_as_percent_of_the_mean_size": 21.2, "mean_absolute_difference_in_changes_between_members_as_percent_of_their_mean_size": 19.9}, "PBEsol against r²SCAN+rVV10": {"on_each_member's_sign": {"agree": 9, "disagree": 0}, "on_each_pair's_order": {"agree": 35, "disagree": 0, "too_close_to_tell": 1}, "mean_difference": 0.00778, "mean_absolute_difference_as_percent_of_the_mean_size": 2.0, "mean_absolute_difference_in_changes_between_members_as_percent_of_their_mean_size": 5.4}}}]}